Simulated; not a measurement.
{"series": "Single impacts of Ar at 35 eV on monoclinic HfO₂(-111), along the normal, aimed at point 1 of an evenly scattered sequence", "what_changes": "the surface's ending or coverage, and with it the atoms at the aim", "about": "These values are gathered from the members' own records, and the series may have further members that aren't given here. A pair of members is compared in the methods that have both. The methods disagree on it if two put it in opposite orders, each by more than any stated margin, and it's otherwise too close to tell if one is within that margin. Signs are counted likewise. A percentage is null where the mean size is within the margin. Agreement between methods doesn't show that they're right.", "quantities": [{"quantity": "the share of its energy that the projectile takes away, in %", "methods_and_checks": ["Each value is from one trajectory of a neutral atom into a slab at rest, by Born–Oppenheimer dynamics in VASP in the functional that is named. It hasn't been checked against measurements. The periodic cells are small, which can change what leaves and the damage. Such cells were tested against much larger ones with Ar, on a learned potential. Where either cell lost an atom off its top, both lost as many in about 70%. The counts of broken bonds differed by 28% of their mean. Bonds are judged by distance."], "members": [{"member": "bare monoclinic HfO₂(-111)", "note": "In r²SCAN: The Ar is reflected, and keeps 2.55 eV (7.3% of its energy). Nothing else leaves within 371 fs. No bond is left broken or new.", "r²SCAN": 7.3}, {"member": "fluorinated monoclinic HfO₂(-111), with 18.3 F per nm²", "note": "In r²SCAN: The Ar is reflected, and keeps 4.75 eV (13.6% of its energy). Nothing else leaves within 275 fs. No bond is left broken or new.", "r²SCAN": 13.6}]}, {"quantity": "the projectile's greatest depth beneath the top layer of Hf atoms, in Å", "methods_and_checks": ["Each value is from one trajectory of a neutral atom into a slab at rest, by Born–Oppenheimer dynamics in VASP in the functional that is named. It hasn't been checked against measurements. That layer's height is the one above which the slab at rest has about one such atom per 30 Å²."], "members": [{"member": "bare monoclinic HfO₂(-111)", "note": "Its highest Hf, which is bonded to 6 O, lies 0.3 Å above that layer, and its highest atom of any kind 1.2 Å.", "r²SCAN": -0.01}, {"member": "fluorinated monoclinic HfO₂(-111), with 18.3 F per nm²", "note": "Its highest Hf, which is bonded to 3 O and 5 F, lies 0.3 Å above that layer, and its highest atom of any kind 2.1 Å.", "r²SCAN": -0.27}]}, {"quantity": "the greatest kinetic energy of any of the slab's atoms, in eV", "methods_and_checks": ["Each value is from one trajectory of a neutral atom into a slab at rest, by Born–Oppenheimer dynamics in VASP in the functional that is named. It hasn't been checked against measurements."], "members": [{"member": "bare monoclinic HfO₂(-111)", "r²SCAN": 10.39}, {"member": "fluorinated monoclinic HfO₂(-111), with 18.3 F per nm²", "r²SCAN": 7.33}]}, {"quantity": "the potential energy at the step with the greatest force on the projectile, in eV", "methods_and_checks": ["Single points in VASP on structures from one r²SCAN trajectory for each member, counted from the slab at rest and the projectile far away. All the methods share those structures, and what an impact leaves is partly chance, so their agreement doesn't make a jump between members a trend. No such energy has been checked against a measurement."], "members": [{"member": "bare monoclinic HfO₂(-111)", "r²SCAN": 16.72, "r²SCAN+rVV10": 16.48, "PBEsol": 15.71, "RPBE": 17.55, "HSE06": 16.72}, {"member": "fluorinated monoclinic HfO₂(-111), with 18.3 F per nm²", "r²SCAN": 7.29, "r²SCAN+rVV10": 7.1, "PBEsol": 6.86, "RPBE": 7.91}], "agreement": {"margin": 0.2, "all methods": {"on_each_member's_sign": {"agree": 2, "disagree": 0}, "on_each_pair's_order": {"agree": 1, "disagree": 0}}, "r²SCAN+rVV10 against r²SCAN": {"on_each_member's_sign": {"agree": 2, "disagree": 0}, "on_each_pair's_order": {"agree": 1, "disagree": 0}, "mean_difference": -0.215, "mean_absolute_difference_as_percent_of_the_mean_size": 1.8, "mean_absolute_difference_in_changes_between_members_as_percent_of_their_mean_size": 0.5}, "PBEsol against r²SCAN": {"on_each_member's_sign": {"agree": 2, "disagree": 0}, "on_each_pair's_order": {"agree": 1, "disagree": 0}, "mean_difference": -0.72, "mean_absolute_difference_as_percent_of_the_mean_size": 6.0, "mean_absolute_difference_in_changes_between_members_as_percent_of_their_mean_size": 6.2}, "RPBE against r²SCAN": {"on_each_member's_sign": {"agree": 2, "disagree": 0}, "on_each_pair's_order": {"agree": 1, "disagree": 0}, "mean_difference": 0.725, "mean_absolute_difference_as_percent_of_the_mean_size": 6.0, "mean_absolute_difference_in_changes_between_members_as_percent_of_their_mean_size": 2.2}}}]}